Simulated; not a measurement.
{"material": "F-43m CdSe(110) on I4₁/amd TiO₂(101)", "family": "junctions of semiconductors and insulators", "design": {"substrate": "TiO2 I4_1/amd", "film": "CdSe F-43m", "fit": 1}, "method": "One abrupt interface between two stoichiometric slabs in vacuum, at 0 K, with the film strained to the substrate. Indices are on the axes of each space group's standard setting. Each crystal was relaxed beforehand in r²SCAN+rVV10 in VASP. The learned potential PET-MAD ranked its faces and endings, and with D3 chose the arrangement, and but for magnetic metals and some other magnets set the film's thinning and inner displacements and each slab's far face, which DFT holds as they are. r²SCAN+rVV10 in our DFT code (PAW, 480 eV, dipole correction) relaxed up to 6 Å on each side of the interface, and the same atoms of each slab alone, for up to three pairs of endings. The values are those of the pair with the highest work of separation less the cost of its two cuts, which is the potential's less what the bare slabs gain in DFT. Band edges are those of the unstrained bulk crystals in HSE06, plus any spin–orbit shift from r²SCAN in VASP, lined up by the atoms' potentials in each slab's middle, and followed to the interface along any field there.", "check_against_measurements": {"summary": "The valence offsets were compared with published measurements on 103 pairs, whatever face was measured, and the conduction offsets on 40, many of them derived from measured gaps. They were 0.91 and 0.93 eV off (root mean square). Half of the valence offsets were within 0.38 eV, but 19 missed by over 1 eV, and the worst by 3.9 eV. Sorted afterwards, those with a face that is said to be made neutral by a partly filled plane, or with a warning of a field, did no better than predicting no change, and those with a gap of over 6 eV were about 1.2 eV off. The work and the dipole are unchecked. About a fifth of the library was added after this comparison: most of its magnets, ordered alloys and semimetals, every crystal of over 24 atoms, and those with Pr, Nd or a noble gas.", "properties": {"valence offset": {"bar": "missed, with a mean error in a change of 0.92 eV, against a bar of 0.35 and 1.76 for predicting no change", "least_change_taken_as_resolved": "0.95 eV"}, "conduction offset": {"bar": "missed, with a mean error in a change of 0.70 eV, against a bar of 0.35 and 1.42 for predicting no change", "least_change_taken_as_resolved": "0.95 eV"}}}, "known_limit": "Our DFT code often warns that a k-mesh, which is shifted off Γ, lacks the crystal's symmetry. For 107 bulk crystals with that warning, the HSE06 gaps were within 0.1 eV of VASP's. Its effect on the slabs is untested.", "warnings": ["Nothing tests how far the two crystals would react in time, or whether this interface could be grown. Other faces, endings or oxygen contents can give very different values."], "substrate": {"formula": "TiO2", "space_group": "I4_1/amd", "lattice_lengths_A": [3.785, 3.785, 9.516], "face": "(101)", "cells_in_the_ending": 1, "outer_planes_before_relaxing": "O, TiO at 0.8 Å, TiO at 1.5 Å, O at 2.3 Å", "on_the_relaxed_bare_face": "each element's outermost atom lies at a depth of 0.0 Å for O and 0.8 Å for Ti", "hse06_gap_eV": 3.59, "r2scan_rvv10_gap_without_spin_orbit_coupling_eV": 2.48, "spin_orbit_coupling_included": false, "bare_ionisation_energy_eV": 8.53, "bare_electron_affinity_eV": 4.94}, "film": {"formula": "CdSe", "space_group": "F-43m", "lattice_lengths_A": [6.111, 6.111, 6.111], "face": "(110)", "cells_in_the_ending": 1, "outer_planes_before_relaxing": "CdSe, CdSe at 2.2 Å", "on_the_relaxed_bare_face": "each element's outermost atom lies at a depth of 0.0 Å for Se and 0.8 Å for Cd", "note": "The lattice lengths are the unstrained crystal's, and the bare levels the strained film's.", "hse06_gap_eV": 1.39, "r2scan_rvv10_gap_without_spin_orbit_coupling_eV": 1.01, "spin_orbit_coupling_included": true, "bare_ionisation_energy_eV": 6.15, "bare_electron_affinity_eV": 4.76}, "fit": "3 cells of CdSe(110) on 4 of TiO₂(101), with [1-1-2] along [010], in 77.5 Å² and 210 atoms; the film is strained by +1.1% and −3.2% in the plane and +1.0% along its normal", "values": {"valence_offset_eV": 2.37, "conduction_offset_eV": 0.17, "work_of_separation_J_per_m2": 0.33, "shortest_distance_across_A": 2.4, "interface_dipole_eV": -0.01, "alignment": "staggered (type II), with the lower conduction edge in TiO₂ and the higher valence edge in CdSe"}, "standard_errors": {}, "definitions": {"valence_offset_eV": "The film's valence edge less the substrate's.", "conduction_offset_eV": "The film's conduction edge less the substrate's.", "work_of_separation_J_per_m2": "The energy to part the interface into two relaxed slabs, with the film still strained.", "shortest_distance_across_A": "The shortest distance between an atom of the substrate and one of the film.", "interface_dipole_eV": "How far joining raises the film's levels against the substrate's, from where a common vacuum level puts them."}, "search": ["the learned potential PET-MAD, with D3's dispersion, relaxed 32 placings, and has a work of separation of 0.34 J/m² for this one", "TiO₂ ends, before relaxing and in one cell of its face, in O, TiO at 0.8 Å, TiO at 1.5 Å, O at 2.3 Å", "CdSe ends, before relaxing and in one cell of its face, in CdSe, CdSe at 2.2 Å"], "other_endings": [], "bonding": "shortest distance across 2.40 Å (Cd–O, the film's atom first); contacts within 1.17 times their covalent radii and 0.7 Å of both atoms' shortest: Cd–O 1.3 per nm² at 2.40 Å, Se–Ti 2.6 per nm² at 2.71–2.81 Å", "structure": {"cell_A": [[-7.571, 0.0, 0.0], [0.0, -10.242, 0.0], [0.0, 0.0, 57.6]], "symbols": "O Ti O O Ti O O Ti O O Ti O O Ti O O Ti O O Ti O O Ti O O Ti O O Ti O O Ti O O Ti O O Ti O O Ti O O Ti O O Ti O O Ti O O Ti O O Ti O O Ti O O Ti O O Ti O O Ti O O Ti O O Ti O O Ti O O Ti O O Ti O O Ti O O Ti O O Ti O O Ti O O Ti O O Ti O O Ti O O Ti O O Ti O O Ti O O Ti O O Ti O O Ti O O Ti O O Ti O O Ti O O Ti O O Ti O O Ti O O Ti O Cd Se Cd Se Cd Se Cd Se Cd Se Cd Se Cd Se Cd Se Cd Se Cd Se Cd Se Cd Se Cd Se Cd Se Cd Se Cd Se Cd Se Cd Se Cd Se Cd Se Cd Se Cd Se Cd Se Cd Se Cd Se Cd Se Cd Se Cd Se Cd Se Cd Se Cd Se Cd Se Cd Se", "substrate_atoms": 144, "positions_from_the_learned_potential_A": [[-5.68, -4.17, 6.96], [-5.68, -2.56, 7.81], [-3.79, -2.06, 7.59], [-5.68, -0.61, 8.36], [-3.79, -0.23, 8.38], [-5.68, -3.5, 9.32], [-3.79, -0.62, 10.42], [-5.67, -3.98, 11.21], [-3.79, -3.58, 11.34], [-5.68, -2.1, 11.9], [-3.79, -1.74, 12.04], [-5.68, -5.01, 12.78], [-3.79, -2.07, 13.95], [-3.79, -0.22, 14.68], [-3.79, -4.98, 14.83], [-5.68, -3.5, 15.41], [-3.79, -3.13, 15.56], [-3.79, -1.29, 16.29], [-3.79, -3.47, 17.46], [-3.79, -1.62, 18.2], [-5.68, -1.26, 18.34], [-5.68, -4.9, 18.93], [-3.79, -4.53, 19.08], [-3.79, -2.69, 19.81], [-3.79, -4.87, 20.98], [-3.79, -3.02, 21.71], [-5.68, -2.67, 21.86], [-3.79, -1.18, 22.4], [-5.67, -0.77, 22.54], [-3.77, -4.13, 23.34], [-5.67, -1.23, 24.47], [-3.75, -4.47, 25.28], [-5.68, -4.15, 25.41], [-3.82, -2.67, 26.1], [-5.7, -2.22, 25.94], [-5.81, -0.6, 26.88], [-1.9, -4.17, 6.96], [-1.9, -2.56, 7.81], [-0.0, -2.06, 7.59], [-1.9, -0.61, 8.36], [-0.01, -0.23, 8.38], [-1.89, -3.5, 9.32], [-0.0, -0.62, 10.42], [-1.89, -3.98, 11.21], [-7.57, -3.58, 11.34], [-1.89, -2.1, 11.9], [-0.0, -1.74, 12.04], [-1.89, -5.01, 12.78], [-0.0, -2.07, 13.95], [-0.0, -0.22, 14.68], [-0.0, -4.98, 14.83], [-1.89, -3.5, 15.41], [-0.0, -3.13, 15.56], [-0.0, -1.29, 16.29], [-0.0, -3.47, 17.46], [-0.0, -1.62, 18.2], [-1.89, -1.26, 18.34], [-1.89, -4.9, 18.93], [-0.0, -4.53, 19.08], [-0.0, -2.69, 19.81], [-0.0, -4.87, 20.98], [-0.0, -3.02, 21.71], [-1.89, -2.67, 21.85], [-7.57, -1.18, 22.45], [-1.89, -0.81, 22.55], [-0.01, -4.13, 23.33], [-1.99, -1.23, 24.45], [-0.02, -4.5, 25.34], [-1.9, -4.03, 25.34], [-0.0, -2.67, 26.17], [-1.92, -2.14, 26.06], [-1.62, -0.4, 26.7], [-3.79, -9.29, 6.96], [-3.79, -7.68, 7.81], [-1.89, -7.18, 7.59], [-3.79, -5.73, 8.36], [-1.9, -5.35, 8.38], [-3.79, -8.62, 9.32], [-1.89, -5.74, 10.42], [-3.78, -9.1, 11.21], [-1.89, -8.7, 11.34], [-3.79, -7.22, 11.9], [-1.89, -6.86, 12.04], [-3.79, -10.13, 12.78], [-1.89, -7.19, 13.95], [-1.89, -5.34, 14.68], [-1.89, -10.1, 14.83], [-3.79, -8.62, 15.41], [-1.89, -8.26, 15.56], [-1.89, -6.41, 16.29], [-1.89, -8.59, 17.46], [-1.89, -6.74, 18.2], [-3.79, -6.38, 18.34], [-3.79, -10.02, 18.93], [-1.89, -9.65, 19.08], [-1.89, -7.81, 19.81], [-1.89, -9.99, 20.98], [-1.89, -8.14, 21.71], [-3.78, -7.78, 21.84], [-1.89, -6.31, 22.47], [-3.79, -5.92, 22.5], [-1.88, -9.25, 23.31], [-3.92, -6.35, 24.4], [-1.86, -9.58, 25.25], [-3.78, -9.26, 25.43], [-1.88, -7.75, 25.95], [-3.76, -7.29, 25.89], [-3.5, -5.68, 26.75], [-0.0, -9.29, 6.96], [-0.0, -7.68, 7.81], [-5.68, -7.18, 7.59], [-0.0, -5.73, 8.36], [-5.69, -5.35, 8.38], [-0.0, -8.62, 9.32], [-5.68, -5.74, 10.42], [-7.57, -9.1, 11.21], [-5.68, -8.7, 11.34], [-0.0, -7.22, 11.9], [-5.68, -6.86, 12.04], [-0.0, -10.13, 12.78], [-5.68, -7.19, 13.95], [-5.68, -5.34, 14.68], [-5.68, -10.1, 14.83], [-0.0, -8.62, 15.41], [-5.68, -8.26, 15.56], [-5.68, -6.41, 16.29], [-5.68, -8.59, 17.46], [-5.68, -6.74, 18.2], [-0.0, -6.38, 18.34], [-0.0, -10.02, 18.93], [-5.68, -9.65, 19.08], [-5.68, -7.81, 19.81], [-5.68, -9.99, 20.98], [-5.68, -8.14, 21.71], [-7.57, -7.79, 21.86], [-5.68, -6.29, 22.37], [-7.56, -5.91, 22.56], [-5.63, -9.26, 23.35], [-7.45, -6.35, 24.47], [-5.68, -9.62, 25.37], [-7.5, -9.17, 25.3], [-5.62, -7.78, 26.27], [-7.57, -7.28, 26.05], [-0.17, -5.62, 26.79], [-0.54, -0.75, 49.89], [-2.8, -1.71, 50.64], [-3.91, -0.98, 48.39], [-3.91, -8.6, 48.21], [-0.17, -0.99, 46.04], [-2.69, -1.77, 46.13], [-3.91, -1.0, 43.91], [-3.91, -8.62, 43.91], [-0.13, -1.0, 41.73], [-2.65, -1.79, 41.73], [-3.91, -1.0, 39.55], [-3.91, -8.62, 39.55], [-0.13, -1.0, 37.37], [-2.65, -1.79, 37.37], [-3.91, -1.0, 35.19], [-3.91, -8.62, 35.19], [-0.11, -1.01, 32.98], [-2.66, -1.73, 32.95], [-3.75, -1.15, 30.54], [-3.94, -8.7, 30.73], [-7.51, -0.72, 28.55], [-2.13, -2.27, 28.8], [-3.06, -4.17, 49.89], [-5.32, -5.13, 50.64], [-6.43, -4.4, 48.39], [-6.44, -1.77, 48.21], [-2.69, -4.4, 46.04], [-5.21, -5.18, 46.13], [-6.44, -4.42, 43.91], [-6.43, -1.79, 43.91], [-2.65, -4.42, 41.73], [-5.17, -5.2, 41.73], [-6.44, -4.42, 39.55], [-6.43, -1.79, 39.55], [-2.65, -4.42, 37.37], [-5.17, -5.2, 37.37], [-6.44, -4.42, 35.19], [-6.43, -1.79, 35.19], [-2.74, -4.35, 33.07], [-5.22, -5.24, 33.03], [-6.58, -4.21, 30.99], [-6.33, -1.61, 30.78], [-2.92, -4.74, 28.94], [-5.46, -4.83, 28.77], [-5.59, -7.58, 49.89], [-0.27, -8.54, 50.64], [-1.38, -7.81, 48.39], [-1.39, -5.19, 48.21], [-5.21, -7.81, 46.04], [-0.17, -8.59, 46.13], [-1.39, -7.83, 43.91], [-1.39, -5.2, 43.91], [-5.17, -7.83, 41.73], [-0.13, -8.62, 41.73], [-1.39, -7.83, 39.55], [-1.39, -5.2, 39.55], [-5.17, -7.83, 37.37], [-0.13, -8.62, 37.37], [-1.39, -7.83, 35.19], [-1.39, -5.2, 35.19], [-5.12, -7.89, 32.96], [-0.09, -8.64, 33.06], [-1.45, -7.89, 30.94], [-1.42, -5.3, 31.01], [-5.58, -7.32, 29.22], [-0.27, -8.39, 28.66]], "relaxed_positions_A": [[-5.68, -4.17, 6.96], [-5.68, -2.56, 7.81], [-3.79, -2.06, 7.59], [-5.68, -0.61, 8.36], [-3.79, -0.23, 8.38], [-5.68, -3.5, 9.32], [-3.79, -0.62, 10.42], [-5.67, -3.98, 11.21], [-3.79, -3.58, 11.34], [-5.68, -2.1, 11.9], [-3.79, -1.74, 12.04], [-5.68, -5.01, 12.78], [-3.79, -2.07, 13.95], [-3.79, -0.22, 14.68], [-3.79, -4.98, 14.83], [-5.68, -3.5, 15.41], [-3.79, -3.13, 15.56], [-3.79, -1.29, 16.29], [-3.79, -3.47, 17.46], [-3.79, -1.62, 18.2], [-5.68, -1.26, 18.34], [-5.68, -4.9, 18.93], [-3.79, -4.53, 19.08], [-3.79, -2.69, 19.81], [-3.79, -4.87, 20.98], [-3.79, -3.02, 21.71], [-5.68, -2.66, 21.85], [-3.79, -1.18, 22.4], [-5.67, -0.77, 22.55], [-3.77, -4.12, 23.33], [-5.65, -1.21, 24.47], [-3.75, -4.44, 25.29], [-5.68, -4.11, 25.41], [-3.81, -2.64, 26.11], [-5.68, -2.19, 25.96], [-5.83, -0.57, 26.87], [-1.9, -4.17, 6.96], [-1.9, -2.56, 7.81], [-0.0, -2.06, 7.59], [-1.9, -0.61, 8.36], [-0.01, -0.23, 8.38], [-1.89, -3.5, 9.32], [-0.0, -0.62, 10.42], [-1.89, -3.98, 11.21], [-7.57, -3.58, 11.34], [-1.89, -2.1, 11.9], [0.0, -1.74, 12.04], [-1.89, -5.01, 12.78], [0.0, -2.07, 13.95], [0.0, -0.22, 14.68], [0.0, -4.98, 14.83], [-1.89, -3.5, 15.41], [0.0, -3.13, 15.56], [0.0, -1.29, 16.29], [0.0, -3.47, 17.46], [0.0, -1.62, 18.2], [-1.89, -1.26, 18.34], [-1.89, -4.9, 18.93], [0.0, -4.53, 19.08], [0.0, -2.69, 19.81], [0.0, -4.87, 20.98], [0.0, -3.02, 21.71], [-1.89, -2.66, 21.84], [-7.57, -1.18, 22.46], [-1.89, -0.81, 22.58], [-0.01, -4.12, 23.33], [-2.0, -1.21, 24.46], [-0.02, -4.48, 25.33], [-1.89, -4.0, 25.33], [0.0, -2.65, 26.16], [-1.9, -2.12, 26.1], [-1.61, -0.38, 26.7], [-3.79, -9.29, 6.96], [-3.79, -7.68, 7.81], [-1.89, -7.18, 7.59], [-3.79, -5.73, 8.36], [-1.9, -5.35, 8.38], [-3.79, -8.62, 9.32], [-1.89, -5.74, 10.42], [-3.78, -9.1, 11.21], [-1.89, -8.7, 11.34], [-3.79, -7.22, 11.9], [-1.89, -6.86, 12.04], [-3.79, -10.13, 12.78], [-1.89, -7.19, 13.95], [-1.89, -5.34, 14.68], [-1.89, -10.1, 14.83], [-3.79, -8.62, 15.41], [-1.89, -8.26, 15.56], [-1.89, -6.41, 16.29], [-1.89, -8.59, 17.46], [-1.89, -6.74, 18.2], [-3.79, -6.38, 18.34], [-3.79, -10.02, 18.93], [-1.89, -9.65, 19.08], [-1.89, -7.81, 19.81], [-1.89, -9.99, 20.98], [-1.89, -8.14, 21.71], [-3.78, -7.77, 21.83], [-1.89, -6.31, 22.48], [-3.78, -5.92, 22.52], [-1.88, -9.24, 23.3], [-3.93, -6.33, 24.42], [-1.87, -9.55, 25.26], [-3.79, -9.23, 25.44], [-1.89, -7.73, 25.97], [-3.77, -7.27, 25.91], [-3.52, -5.65, 26.76], [-0.0, -9.29, 6.96], [-0.0, -7.68, 7.81], [-5.68, -7.18, 7.59], [-0.0, -5.73, 8.36], [-5.69, -5.35, 8.38], [-0.0, -8.62, 9.32], [-5.68, -5.74, 10.42], [-7.57, -9.1, 11.21], [-5.68, -8.7, 11.34], [0.0, -7.22, 11.9], [-5.68, -6.86, 12.04], [0.0, -10.13, 12.78], [-5.68, -7.19, 13.95], [-5.68, -5.34, 14.68], [-5.68, -10.1, 14.83], [0.0, -8.62, 15.41], [-5.68, -8.26, 15.56], [-5.68, -6.41, 16.29], [-5.68, -8.59, 17.46], [-5.68, -6.74, 18.2], [0.0, -6.38, 18.34], [0.0, -10.02, 18.93], [-5.68, -9.65, 19.08], [-5.68, -7.81, 19.81], [-5.68, -9.99, 20.98], [-5.68, -8.14, 21.71], [-7.57, -7.79, 21.85], [-5.68, -6.3, 22.38], [-7.56, -5.91, 22.59], [-5.63, -9.25, 23.34], [-7.46, -6.33, 24.48], [-5.69, -9.59, 25.37], [-7.51, -9.14, 25.29], [-5.63, -7.76, 26.27], [-7.58, -7.25, 26.09], [-0.17, -5.59, 26.8], [-0.53, -0.74, 49.9], [-2.79, -1.7, 50.65], [-3.89, -0.97, 48.4], [-3.9, -8.59, 48.21], [-0.15, -0.98, 46.05], [-2.68, -1.76, 46.14], [-3.9, -0.99, 43.92], [-3.9, -8.61, 43.92], [-0.11, -0.99, 41.74], [-2.64, -1.78, 41.74], [-3.9, -0.99, 39.56], [-3.9, -8.61, 39.56], [-0.11, -0.99, 37.37], [-2.64, -1.78, 37.37], [-3.9, -0.99, 35.19], [-3.9, -8.61, 35.19], [-0.1, -1.01, 33.0], [-2.65, -1.71, 32.95], [-3.73, -1.16, 30.55], [-3.91, -8.7, 30.72], [-7.51, -0.67, 28.57], [-2.11, -2.28, 28.79], [-3.05, -4.16, 49.9], [-5.31, -5.12, 50.65], [-6.42, -4.39, 48.4], [-6.43, -1.76, 48.21], [-2.68, -4.39, 46.05], [-5.2, -5.17, 46.14], [-6.42, -4.41, 43.92], [-6.42, -1.78, 43.92], [-2.64, -4.41, 41.74], [-5.16, -5.19, 41.74], [-6.42, -4.41, 39.56], [-6.42, -1.78, 39.56], [-2.64, -4.41, 37.37], [-5.16, -5.19, 37.37], [-6.42, -4.41, 35.19], [-6.42, -1.78, 35.19], [-2.74, -4.33, 33.11], [-5.21, -5.24, 33.03], [-6.59, -4.19, 31.02], [-6.32, -1.59, 30.79], [-2.96, -4.74, 28.99], [-5.5, -4.81, 28.78], [-5.57, -7.57, 49.9], [-0.26, -8.53, 50.65], [-1.37, -7.8, 48.4], [-1.38, -5.18, 48.21], [-5.2, -7.8, 46.05], [-0.15, -8.58, 46.14], [-1.37, -7.82, 43.92], [-1.37, -5.19, 43.92], [-5.16, -7.82, 41.74], [-0.11, -8.61, 41.74], [-1.37, -7.82, 39.56], [-1.37, -5.19, 39.56], [-5.16, -7.82, 37.37], [-0.11, -8.61, 37.37], [-1.37, -7.82, 35.19], [-1.37, -5.19, 35.19], [-5.1, -7.89, 32.97], [-0.07, -8.63, 33.06], [-1.43, -7.87, 30.98], [-1.43, -5.28, 31.03], [-5.56, -7.31, 29.25], [-0.26, -8.34, 28.66]], "largest_force_eV_per_A": 0.079}, "run_times": ["structure search with the learned potential PET-MAD and D3 (210 atoms): 380 s on 16 vCPUs (AMD EPYC).", "r²SCAN+rVV10 potentials and edges of a bulk crystal in our DFT code, 2 runs (2 to 6 atoms): 6 to 7 s each on 16 vCPUs (Intel Xeon).", "HSE06 band edges of a bulk crystal in our DFT code, 2 runs (2 to 6 atoms): 8 to 11 s each on 16 vCPUs (AMD EPYC, Intel Xeon).", "r²SCAN+rVV10 relaxation of a slab in our DFT code, 3 runs (66 to 210 atoms): 71 to 1,145 s each on 16 vCPUs (AMD EPYC, Intel Xeon).", "r²SCAN+rVV10 single point of a slab in our DFT code, 3 runs (66 to 210 atoms): 78 to 407 s each on 16 vCPUs (AMD EPYC, Intel Xeon)."]}